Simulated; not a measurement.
{"formula": "In7S10", "space_group": "R32", "property": "surface energy and band edges", "of": {"face": "(1 1 -2 0)", "terminations": ["half a plane of S, with 2 In at 0.41 Å beneath it as cut", "half a plane of S, with S at 0.23 Å beneath it as cut"]}, "method": {"name": "r²SCAN+rVV10 on a slab", "program": "dft"}, "notes": ["The cut leaves half of one plane on each side, and a face that ends in a whole plane can have very different values.", "The cut breaks 3.7 In–S (2.49 to 2.51 Å) bonds per nm², for the two new faces together.", "The slab's two sides differ, so its energy and stress are their means, and any pair of numbers is in the order of the terminations.", "The slab is bare and stoichiometric. A learned potential (PET-OMat) chose its cut.", "The remaining notes are on the crystal's structure and ground state.", "The gap in r²SCAN+rVV10 is typically 20 to 30% too narrow, by our tests."], "caution": "Some of these results are doubtful; see the notes after them.", "structure": {"cell": {"a": 13.329, "c": 17.435}, "sites": [["In", "6c", 0, 0, 0.0782], ["In", "18f", -0.0034, 0.5718, 0.7475], ["In", "18f", 0.0937, 0.8954, 0.27], ["S", "6c", 0, 0, 0.3274], ["S", "9d", 0.3963, 0, 0], ["S", "9e", 0.8336, 0, 0.5], ["S", "18f", 0.0342, 0.5759, 0.3948], ["S", "18f", 0.0482, 0.1934, 0.1324]], "relaxed_in": "r²SCAN+rVV10", "starting_structure": "a guess, made by putting other elements into another crystal's structure, and relaxing or resizing it with learned potentials", "slab": {"atoms": 102, "thickness_A": 20.0, "surface_cell": {"a": 9.64, "b": 13.94, "gamma": 86.4}}}, "values": {"mean_surface_energy_J_per_m2": null, "ionisation_energy_eV": null, "electron_affinity_eV": null}, "ground_state": {"method": "r²SCAN+rVV10", "program": "dft", "energy_above_hull_meV_per_atom": 64, "magnetic_order": "none"}, "notes_on_the_results": {"notes": ["As cut, the slab has an electric field inside, from a polar cut or from charge that passes between its sides, and it wasn't relaxed. Another termination of this face needn't have one. Such a field tilts a slab's levels, and makes its energy depend on its thickness. So its figures are unreliable, and none is given as a value."], "on_the_method": {"known_error": "None applies, since it gives no value."}}, "run_times": {"this_property": ["The learned potential PET-OMat, first guess at the structure, which DFT may not use (34 atoms): 9 s on 4 vCPUs (Intel Xeon).", "The learned potential PET-OMat, screening and relaxations of candidate slabs, 4 runs: from 2.8 min (at most 128 atoms, 1 face) to 7.4 min (at most 200 atoms, 4 faces) on 16 vCPUs (AMD EPYC), summing to 19 min.", "r²SCAN+rVV10 single point, 16 runs: from 17 s (34 atoms, 24 k-points) to 8.1 min (102 atoms, 30 k-points, cell with vacuum) on 16 vCPUs, summing to 34 min.", "r²SCAN+rVV10 relaxation in a fixed cell, 5 runs (cell with vacuum): from 59 s (68 atoms, 4 k-points, 6 steps) to 3.1 min (170 atoms, 2 k-points, 7 steps) on 16 vCPUs (AMD EPYC), summing to 11 min.", "r²SCAN+rVV10 single point with band energies, 3 runs: from 12 s (34 atoms, 3×3×3 k-mesh, bands at 1 k-point) to 8.7 min (170 atoms, 4 k-points, bands at 12 k-points, cell with vacuum) on 16 vCPUs (AMD EPYC), summing to 12 min.", "HSE06 single point with band energies (34 atoms, 3×3×3 k-mesh, bands at 1 k-point): 57 s on 32 vCPUs (AMD EPYC).", "HSE06 single point (68 atoms, 2 k-points, cell with vacuum): 1.7 min on 16 vCPUs (AMD EPYC).", "Together these used 21 vCPU-hours.", "These runs were for 5 cuts of its faces together."]}}